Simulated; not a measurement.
{"material": "P6₃/mmc MoTe₂(0001) on Pa-3 MgSe₂(110)", "family": "junctions of semiconductors and insulators", "design": {"substrate": "MgSe2", "film": "MoTe2", "fit": 1}, "method": "One abrupt interface between two stoichiometric slabs in vacuum, at 0 K, with the film strained to the substrate. Indices are on the axes of each space group's standard setting. Each crystal was relaxed beforehand in r²SCAN+rVV10 in VASP. The learned potential PET-MAD ranked its faces and endings, and with D3 chose the arrangement, and but for magnetic metals and some other magnets set the film's thinning and inner displacements and each slab's far face, which DFT holds as they are. r²SCAN+rVV10 in our DFT code (PAW, 480 eV, dipole correction) relaxed up to 6 Å on each side of the interface, and the same atoms of each slab alone, for up to three pairs of endings. The values are those of the pair with the highest work of separation less the cost of its two cuts, which is the potential's less what the bare slabs gain in DFT. Band edges are those of the unstrained bulk crystals in HSE06, plus any spin–orbit shift from r²SCAN in VASP, lined up by the atoms' potentials in each slab's middle, and followed to the interface along any field there.", "check_against_measurements": {"summary": "The valence offsets were compared with published measurements on 103 pairs, whatever face was measured, and the conduction offsets on 40, many of them derived from measured gaps. They were 0.91 and 0.93 eV off (root mean square). Half of the valence offsets were within 0.38 eV, but 19 missed by over 1 eV, and the worst by 3.9 eV. Sorted afterwards, those with a face that is said to be made neutral by a partly filled plane, or with a warning of a field, did no better than predicting no change, and those with a gap of over 6 eV were about 1.2 eV off. The work and the dipole are unchecked. About a fifth of the library was added after this comparison: most of its magnets, ordered alloys and semimetals, every crystal of over 24 atoms, and those with Pr, Nd or a noble gas.", "properties": {"valence offset": {"bar": "missed, with a mean error in a change of 0.92 eV, against a bar of 0.35 and 1.76 for predicting no change", "least_change_taken_as_resolved": "0.95 eV"}, "conduction offset": {"bar": "missed, with a mean error in a change of 0.70 eV, against a bar of 0.35 and 1.42 for predicting no change", "least_change_taken_as_resolved": "0.95 eV"}}}, "warnings": ["Nothing tests how far the two crystals would react in time, or whether this interface could be grown. Other faces, endings or oxygen contents can give very different values."], "substrate": {"formula": "MgSe2", "space_group": "Pa-3", "lattice_lengths_A": [6.441, 6.441, 6.441], "face": "(110)", "cells_in_the_ending": 1, "outer_planes_before_relaxing": "Se, Mg₂Se₂ at 1.0 Å, Se at 1.9 Å, Se at 2.3 Å", "on_the_relaxed_bare_face": "each element's outermost atom lies at a depth of 0.0 Å for Se and 1.3 Å for Mg", "hse06_gap_eV": 2.67, "r2scan_rvv10_gap_without_spin_orbit_coupling_eV": 2.09, "spin_orbit_coupling_included": true, "bare_ionisation_energy_eV": 6.1, "bare_electron_affinity_eV": 3.44}, "film": {"formula": "MoTe2", "space_group": "P6_3/mmc", "lattice_lengths_A": [3.546, 3.546, 14.239], "face": "(0001)", "cells_in_the_ending": 1, "outer_planes_before_relaxing": "Te, Mo at 1.8 Å", "on_the_relaxed_bare_face": "each element's outermost atom lies at a depth of 0.0 Å for Te and 1.8 Å for Mo", "note": "The lattice lengths are the unstrained crystal's, and the bare levels the strained film's.", "hse06_gap_eV": 1.21, "r2scan_rvv10_gap_without_spin_orbit_coupling_eV": 0.9, "spin_orbit_coupling_included": true, "bare_ionisation_energy_eV": 5.08, "bare_electron_affinity_eV": 3.87}, "fit": "11 cells of MoTe₂(0001) on 2 of MgSe₂(110), with [5-4-10] along [1-10], in 117.3 Å² and 228 atoms; the film is strained by +2.2% and −4.2% in the plane and +1.1% along its normal", "values": {"valence_offset_eV": 0.66, "conduction_offset_eV": -0.79, "work_of_separation_J_per_m2": 0.32, "shortest_distance_across_A": 2.89, "interface_dipole_eV": -0.36, "alignment": "straddling (type I), with the lower conduction edge in MoTe₂ and the higher valence edge in MoTe₂"}, "standard_errors": {}, "definitions": {"valence_offset_eV": "The film's valence edge less the substrate's.", "conduction_offset_eV": "The film's conduction edge less the substrate's.", "work_of_separation_J_per_m2": "The energy to part the interface into two relaxed slabs, with the film still strained.", "shortest_distance_across_A": "The shortest distance between an atom of the substrate and one of the film.", "interface_dipole_eV": "How far joining raises the film's levels against the substrate's, from where a common vacuum level puts them."}, "search": ["the learned potential PET-MAD, with D3's dispersion, relaxed 32 placings, and has a work of separation of 0.34 J/m² for this one", "MgSe₂ ends, before relaxing and in one cell of its face, in Se, Mg₂Se₂ at 1.0 Å, Se at 1.9 Å, Se at 2.3 Å", "MoTe₂ ends, before relaxing and in one cell of its face, in Te, Mo at 1.8 Å"], "other_endings": [], "bonding": "shortest distance across 2.89 Å (Te–Se, the film's atom first); contacts within 1.17 times their covalent radii and 0.7 Å of both atoms' shortest: Te–Se 0.9 per nm² at 2.89 Å", "structure": {"cell_A": [[0.0, 9.109, 0.0], [-12.882, 0.0, 0.0], [0.0, 0.0, 60.48]], "symbols": "Se Mg Mg Se Se Se Se Mg Mg Se Se Se Se Mg Mg Se Se Se Se Mg Mg Se Se Se Se Mg Mg Se Se Se Se Mg Mg Se Se Se Se Mg Mg Se Se Se Se Mg Mg Se Se Se Se Mg Mg Se Se Se Se Mg Mg Se Se Se Se Mg Mg Se Se Se Se Mg Mg Se Se Se Se Mg Mg Se Se Se Se Mg Mg Se Se Se Se Mg Mg Se Se Se Se Mg Mg Se Se Se Te Mo Te Te Mo Te Te Mo Te Te Mo Te Te Mo Te Te Mo Te Te Mo Te Te Mo Te Te Mo Te Te Mo Te Te Mo Te Te Mo Te Te Mo Te Te Mo Te Te Mo Te Te Mo Te Te Mo Te Te Mo Te Te Mo Te Te Mo Te Te Mo Te Te Mo Te Te Mo Te Te Mo Te Te Mo Te Te Mo Te Te Mo Te Te Mo Te Te Mo Te Te Mo Te Te Mo Te Te Mo Te Te Mo Te Te Mo Te Te Mo Te Te Mo Te Te Mo Te Te Mo Te Te Mo Te Te Mo Te Te Mo Te Te Mo Te Te Mo Te Te Mo Te", "substrate_atoms": 96, "positions_from_the_learned_potential_A": [[-0.98, 2.26, 7.42], [-3.14, 6.92, 8.84], [-3.2, 2.3, 8.76], [-0.72, 5.9, 8.36], [-5.65, 7.77, 8.42], [-5.87, 2.33, 9.24], [-2.47, 0.1, 9.83], [-6.48, 4.6, 10.63], [-6.33, 9.1, 10.67], [-3.97, 5.49, 10.8], [-2.52, 3.62, 10.87], [-3.89, 9.11, 11.77], [-0.67, 6.84, 12.04], [-3.22, 2.28, 13.03], [-3.22, 6.83, 13.03], [-0.69, 1.31, 13.03], [-5.76, 3.25, 13.03], [-5.76, 6.83, 14.0], [-2.53, 4.55, 14.33], [-6.44, 0.0, 15.31], [-6.44, 4.55, 15.31], [-3.91, 0.97, 15.31], [-2.53, 8.14, 15.31], [-3.91, 4.55, 16.28], [-0.69, 2.28, 16.61], [-3.22, 6.83, 17.58], [-3.22, 2.28, 17.58], [-0.69, 5.86, 17.58], [-5.76, 7.8, 17.58], [-5.76, 2.28, 18.55], [-2.53, 0.0, 18.89], [-6.45, 4.57, 19.81], [-6.42, 9.11, 19.82], [-3.89, 5.53, 19.89], [-2.55, 3.57, 19.88], [-3.89, 9.09, 20.85], [-0.66, 6.85, 21.12], [-3.26, 2.24, 22.23], [-3.11, 6.84, 22.2], [-0.73, 1.35, 22.08], [-5.75, 3.22, 22.03], [-5.7, 6.74, 23.06], [-2.6, 4.5, 23.5], [-6.41, 9.0, 24.08], [-6.44, 4.54, 24.14], [-3.97, 0.93, 24.51], [-2.43, 8.21, 24.46], [-4.15, 4.74, 25.38], [-7.42, 2.26, 7.42], [-9.58, 6.92, 8.84], [-9.64, 2.3, 8.76], [-7.16, 5.9, 8.36], [-12.09, 7.77, 8.42], [-12.31, 2.33, 9.24], [-8.92, 0.1, 9.83], [-0.04, 4.6, 10.63], [-12.77, 9.1, 10.67], [-10.42, 5.49, 10.8], [-8.97, 3.62, 10.87], [-10.33, 9.11, 11.77], [-7.11, 6.84, 12.04], [-9.66, 2.28, 13.03], [-9.66, 6.83, 13.03], [-7.13, 1.31, 13.03], [-12.2, 3.25, 13.03], [-12.2, 6.83, 14.0], [-8.98, 4.55, 14.33], [0.0, 0.0, 15.31], [0.0, 4.55, 15.31], [-10.35, 0.97, 15.31], [-8.98, 8.14, 15.31], [-10.35, 4.55, 16.28], [-7.13, 2.28, 16.61], [-9.66, 6.83, 17.58], [-9.66, 2.28, 17.58], [-7.13, 5.86, 17.58], [-12.2, 7.8, 17.58], [-12.2, 2.28, 18.55], [-8.98, 0.0, 18.89], [-0.02, 4.57, 19.78], [-12.86, 0.01, 19.83], [-10.34, 5.53, 19.9], [-8.98, 3.58, 19.88], [-10.33, 9.09, 20.86], [-7.12, 6.84, 21.13], [-9.69, 2.25, 22.21], [-9.56, 6.84, 22.22], [-7.18, 1.32, 22.08], [-12.17, 3.23, 21.93], [-12.15, 6.82, 23.07], [-9.07, 4.49, 23.61], [-12.83, 9.1, 24.11], [-0.03, 4.56, 24.01], [-10.37, 0.96, 24.49], [-8.93, 8.15, 24.5], [-10.74, 4.22, 25.36], [-5.41, 7.1, 53.06], [-3.86, 8.46, 51.26], [-5.41, 7.11, 49.45], [-3.89, 8.44, 45.95], [-5.44, 7.08, 44.14], [-3.89, 8.44, 42.33], [-5.44, 7.09, 38.75], [-3.89, 8.44, 36.94], [-5.44, 7.09, 35.13], [-3.89, 8.43, 31.63], [-5.48, 7.09, 29.86], [-3.93, 8.41, 28.02], [-7.76, 0.48, 53.06], [-6.2, 1.84, 51.26], [-7.76, 0.48, 49.45], [-6.23, 1.82, 45.95], [-7.79, 0.46, 44.14], [-6.23, 1.82, 42.33], [-7.78, 0.46, 38.75], [-6.23, 1.82, 36.94], [-7.79, 0.46, 35.13], [-6.25, 1.78, 31.65], [-7.81, 0.44, 29.84], [-6.27, 1.8, 28.02], [-6.59, 3.79, 53.06], [-5.03, 5.15, 51.26], [-6.59, 3.79, 49.45], [-5.06, 5.13, 45.95], [-6.61, 3.77, 44.14], [-5.06, 5.13, 42.33], [-6.61, 3.78, 38.75], [-5.06, 5.13, 36.94], [-6.61, 3.78, 35.13], [-5.08, 5.11, 31.64], [-6.66, 3.74, 29.87], [-5.14, 5.1, 28.1], [-11.27, 8.76, 53.06], [-9.72, 1.01, 51.26], [-11.27, 8.76, 49.45], [-9.74, 0.99, 45.95], [-11.3, 8.74, 44.14], [-9.74, 0.99, 42.33], [-11.3, 8.74, 38.75], [-9.74, 0.99, 36.94], [-11.3, 8.74, 35.13], [-9.78, 0.98, 31.62], [-11.32, 8.74, 29.81], [-9.75, 0.97, 28.02], [-10.1, 2.96, 53.06], [-8.55, 4.32, 51.26], [-10.1, 2.96, 49.45], [-8.57, 4.3, 45.95], [-10.13, 2.94, 44.14], [-8.57, 4.3, 42.33], [-10.13, 2.95, 38.75], [-8.57, 4.3, 36.94], [-10.13, 2.95, 35.13], [-8.62, 4.29, 31.64], [-10.15, 2.94, 29.81], [-8.57, 4.28, 28.02], [-8.93, 6.28, 53.06], [-7.38, 7.63, 51.26], [-8.93, 6.28, 49.45], [-7.4, 7.61, 45.95], [-8.96, 6.26, 44.14], [-7.4, 7.61, 42.33], [-8.96, 6.26, 38.75], [-7.4, 7.62, 36.94], [-8.96, 6.26, 35.13], [-7.44, 7.59, 31.65], [-8.98, 6.24, 29.82], [-7.42, 7.6, 28.02], [-1.9, 7.93, 53.06], [-0.35, 0.18, 51.26], [-1.9, 7.93, 49.45], [-0.38, 0.16, 45.95], [-1.93, 7.91, 44.14], [-0.38, 0.16, 42.33], [-1.93, 7.92, 38.75], [-0.38, 0.16, 36.94], [-1.93, 7.92, 35.13], [-0.41, 0.14, 31.61], [-1.96, 7.89, 29.79], [-0.4, 0.14, 27.98], [-0.73, 2.14, 53.06], [-12.06, 3.49, 51.26], [-0.73, 2.14, 49.45], [-12.09, 3.47, 45.95], [-0.76, 2.12, 44.14], [-12.09, 3.47, 42.33], [-0.76, 2.12, 38.75], [-12.09, 3.48, 36.94], [-0.76, 2.12, 35.13], [-12.12, 3.46, 31.6], [-0.8, 2.09, 29.81], [-12.12, 3.46, 28.02], [-12.44, 5.45, 53.06], [-10.89, 6.8, 51.26], [-12.44, 5.45, 49.45], [-10.92, 6.78, 45.95], [-12.47, 5.43, 44.14], [-10.92, 6.79, 42.33], [-12.47, 5.43, 38.75], [-10.92, 6.79, 36.94], [-12.47, 5.43, 35.13], [-10.95, 6.78, 31.61], [-12.51, 5.43, 29.81], [-10.94, 6.78, 28.0], [-4.24, 1.31, 53.06], [-2.69, 2.66, 51.26], [-4.24, 1.31, 49.45], [-2.72, 2.64, 45.95], [-4.27, 1.29, 44.14], [-2.72, 2.64, 42.33], [-4.27, 1.29, 38.75], [-2.72, 2.65, 36.94], [-4.27, 1.29, 35.13], [-2.74, 2.62, 31.62], [-4.3, 1.27, 29.82], [-2.75, 2.62, 28.0], [-3.07, 4.62, 53.06], [-1.52, 5.98, 51.26], [-3.07, 4.62, 49.45], [-1.55, 5.96, 45.95], [-3.1, 4.6, 44.14], [-1.55, 5.96, 42.33], [-3.1, 4.6, 38.75], [-1.55, 5.96, 36.94], [-3.1, 4.6, 35.13], [-1.57, 5.95, 31.61], [-3.12, 4.58, 29.82], [-1.58, 5.93, 27.97]], "relaxed_positions_A": [[-0.98, 2.26, 7.42], [-3.14, 6.92, 8.84], [-3.2, 2.3, 8.76], [-0.72, 5.9, 8.36], [-5.65, 7.77, 8.42], [-5.87, 2.33, 9.24], [-2.47, 0.1, 9.83], [-6.48, 4.6, 10.63], [-6.33, 9.1, 10.67], [-3.97, 5.49, 10.8], [-2.52, 3.62, 10.87], [-3.89, 9.11, 11.77], [-0.67, 6.84, 12.04], [-3.22, 2.28, 13.03], [-3.22, 6.83, 13.03], [-0.69, 1.31, 13.03], [-5.76, 3.25, 13.03], [-5.76, 6.83, 14.0], [-2.53, 4.55, 14.33], [-6.44, 0.0, 15.31], [-6.44, 4.55, 15.31], [-3.91, 0.97, 15.31], [-2.53, 8.14, 15.31], [-3.91, 4.55, 16.28], [-0.69, 2.28, 16.61], [-3.22, 6.83, 17.58], [-3.22, 2.28, 17.58], [-0.69, 5.86, 17.58], [-5.76, 7.8, 17.58], [-5.76, 2.28, 18.55], [-2.53, 0.0, 18.89], [-6.45, 4.57, 19.82], [-6.43, 9.11, 19.84], [-3.89, 5.54, 19.89], [-2.56, 3.57, 19.87], [-3.89, 9.1, 20.84], [-0.65, 6.85, 21.14], [-3.27, 2.24, 22.24], [-3.11, 6.84, 22.22], [-0.73, 1.35, 22.09], [-5.77, 3.23, 22.07], [-5.72, 6.73, 23.07], [-2.6, 4.5, 23.5], [-6.42, 8.99, 24.11], [-6.47, 4.54, 24.2], [-3.98, 0.94, 24.52], [-2.46, 8.2, 24.48], [-4.16, 4.76, 25.41], [-7.42, 2.26, 7.42], [-9.58, 6.92, 8.84], [-9.64, 2.3, 8.76], [-7.16, 5.9, 8.36], [-12.09, 7.77, 8.42], [-12.31, 2.33, 9.24], [-8.92, 0.1, 9.83], [-0.04, 4.6, 10.63], [-12.77, 9.1, 10.67], [-10.42, 5.49, 10.8], [-8.97, 3.62, 10.87], [-10.33, 9.11, 11.77], [-7.11, 6.84, 12.04], [-9.66, 2.28, 13.03], [-9.66, 6.83, 13.03], [-7.13, 1.31, 13.03], [-12.2, 3.25, 13.03], [-12.2, 6.83, 14.0], [-8.98, 4.55, 14.33], [0.0, 0.0, 15.31], [0.0, 4.55, 15.31], [-10.35, 0.97, 15.31], [-8.98, 8.14, 15.31], [-10.35, 4.55, 16.28], [-7.13, 2.28, 16.61], [-9.66, 6.83, 17.58], [-9.66, 2.28, 17.58], [-7.13, 5.86, 17.58], [-12.2, 7.8, 17.58], [-12.2, 2.28, 18.55], [-8.98, 0.0, 18.89], [-0.02, 4.57, 19.8], [-12.86, 0.0, 19.84], [-10.33, 5.53, 19.9], [-8.99, 3.57, 19.88], [-10.33, 9.1, 20.85], [-7.12, 6.84, 21.13], [-9.7, 2.25, 22.22], [-9.56, 6.83, 22.23], [-7.18, 1.32, 22.09], [-12.19, 3.23, 21.97], [-12.16, 6.81, 23.08], [-9.07, 4.48, 23.62], [-12.84, 9.09, 24.14], [-0.05, 4.55, 24.07], [-10.39, 0.96, 24.49], [-8.95, 8.14, 24.5], [-10.75, 4.16, 25.39], [-5.44, 7.12, 53.07], [-3.88, 8.47, 51.27], [-5.44, 7.12, 49.47], [-3.91, 8.45, 45.96], [-5.46, 7.1, 44.15], [-3.91, 8.45, 42.34], [-5.46, 7.1, 38.76], [-3.91, 8.46, 36.95], [-5.46, 7.1, 35.14], [-3.88, 8.43, 31.63], [-5.46, 7.09, 29.86], [-3.93, 8.42, 28.02], [-7.78, 0.49, 53.07], [-6.23, 1.85, 51.27], [-7.78, 0.49, 49.47], [-6.25, 1.83, 45.96], [-7.81, 0.47, 44.15], [-6.25, 1.83, 42.34], [-7.81, 0.47, 38.76], [-6.25, 1.83, 36.95], [-7.81, 0.47, 35.14], [-6.24, 1.77, 31.66], [-7.8, 0.44, 29.84], [-6.26, 1.8, 28.03], [-6.61, 3.8, 53.07], [-5.05, 5.16, 51.27], [-6.61, 3.8, 49.47], [-5.08, 5.14, 45.96], [-6.64, 3.78, 44.15], [-5.08, 5.14, 42.34], [-6.64, 3.79, 38.76], [-5.08, 5.14, 36.95], [-6.64, 3.79, 35.14], [-5.07, 5.11, 31.64], [-6.65, 3.73, 29.87], [-5.12, 5.1, 28.12], [-11.29, 8.77, 53.07], [-9.74, 1.02, 51.27], [-11.29, 8.77, 49.47], [-9.77, 1.0, 45.96], [-11.32, 8.75, 44.15], [-9.77, 1.0, 42.34], [-11.32, 8.76, 38.76], [-9.77, 1.0, 36.95], [-11.32, 8.76, 35.14], [-9.77, 0.98, 31.63], [-11.31, 8.74, 29.82], [-9.74, 0.98, 28.03], [-10.12, 2.97, 53.07], [-8.57, 4.33, 51.27], [-10.12, 2.98, 49.47], [-8.59, 4.31, 45.96], [-10.15, 2.96, 44.15], [-8.6, 4.31, 42.34], [-10.15, 2.96, 38.76], [-8.59, 4.32, 36.95], [-10.15, 2.96, 35.14], [-8.61, 4.29, 31.65], [-10.13, 2.95, 29.82], [-8.56, 4.28, 28.03], [-8.95, 6.29, 53.07], [-7.4, 7.64, 51.27], [-8.95, 6.29, 49.47], [-7.42, 7.62, 45.96], [-8.98, 6.27, 44.15], [-7.42, 7.62, 42.34], [-8.98, 6.27, 38.76], [-7.42, 7.63, 36.95], [-8.98, 6.27, 35.14], [-7.43, 7.59, 31.65], [-8.97, 6.25, 29.82], [-7.4, 7.6, 28.03], [-1.92, 7.94, 53.07], [-0.37, 0.19, 51.27], [-1.92, 7.94, 49.47], [-0.4, 0.17, 45.96], [-1.95, 7.92, 44.15], [-0.4, 0.17, 42.34], [-1.95, 7.93, 38.76], [-0.4, 0.17, 36.95], [-1.95, 7.93, 35.14], [-0.4, 0.14, 31.61], [-1.95, 7.89, 29.79], [-0.39, 0.14, 28.0], [-0.75, 2.15, 53.07], [-12.08, 3.5, 51.27], [-0.75, 2.15, 49.47], [-12.11, 3.48, 45.96], [-0.78, 2.13, 44.15], [-12.11, 3.48, 42.34], [-0.78, 2.13, 38.76], [-12.11, 3.49, 36.95], [-0.78, 2.13, 35.14], [-12.11, 3.46, 31.61], [-0.79, 2.09, 29.81], [-12.11, 3.46, 28.04], [-12.46, 5.46, 53.07], [-10.91, 6.81, 51.27], [-12.46, 5.46, 49.47], [-10.94, 6.8, 45.96], [-12.49, 5.44, 44.15], [-10.94, 6.8, 42.34], [-12.49, 5.44, 38.76], [-10.94, 6.8, 36.95], [-12.49, 5.44, 35.14], [-10.93, 6.78, 31.62], [-12.49, 5.44, 29.81], [-10.93, 6.79, 28.01], [-4.26, 1.32, 53.07], [-2.71, 2.67, 51.27], [-4.26, 1.32, 49.47], [-2.74, 2.65, 45.96], [-4.29, 1.3, 44.15], [-2.74, 2.66, 42.34], [-4.29, 1.3, 38.76], [-2.74, 2.66, 36.95], [-4.29, 1.3, 35.14], [-2.73, 2.62, 31.63], [-4.28, 1.28, 29.82], [-2.74, 2.62, 28.0], [-3.09, 4.63, 53.07], [-1.54, 5.99, 51.27], [-3.09, 4.63, 49.47], [-1.57, 5.97, 45.96], [-3.12, 4.61, 44.15], [-1.57, 5.97, 42.34], [-3.12, 4.61, 38.76], [-1.57, 5.97, 36.95], [-3.12, 4.62, 35.14], [-1.56, 5.95, 31.62], [-3.1, 4.58, 29.82], [-1.57, 5.93, 27.99]], "largest_force_eV_per_A": 0.033}, "run_times": ["structure search with the learned potential PET-MAD and D3 (228 atoms): 275 s on 16 vCPUs (AMD EPYC).", "r²SCAN+rVV10 potentials and edges of a bulk crystal in our DFT code, 2 runs (6 to 12 atoms): 4 to 12 s each on 16 vCPUs (AMD EPYC, Intel Xeon).", "HSE06 band edges of a bulk crystal in our DFT code, 2 runs (6 to 12 atoms): 14 to 31 s each on 16 vCPUs (AMD EPYC, Intel Xeon).", "r²SCAN+rVV10 relaxation of a slab in our DFT code, 3 runs (96 to 228 atoms): 101 to 699 s each on 16 vCPUs (AMD EPYC).", "r²SCAN+rVV10 single point of a slab in our DFT code, 3 runs (96 to 228 atoms): 46 to 398 s each on 16 vCPUs (AMD EPYC)."]}